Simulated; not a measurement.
{"film": "amorphous In–Ga–Zn oxide (In:Ga:Zn = 4:1:1)", "defect": "an oxygen vacancy", "series": "Oxygen vacancies in amorphous In–Ga–Zn oxide (In:Ga:Zn = 4:1:1), from site to site", "method": "Plane-wave PAW DFT in our DFT code, at the one k-point (¼, ¼, ¼) and at the film's own fixed lattice. r²SCAN found the structures, with the middle of a smooth cutoff at 330 eV in the searches and then at 540 eV. HSE06, DD-PBE0 and HISS are single points at those structures, at 510 eV. DD-PBE0 has 1/ε∞ = 0.257 of exact exchange, by the film's calculated ε∞, and HISS is a double range-separated hybrid. An even number of electrons was relaxed without spin, and then tested for a lower magnetic state in r²SCAN, but in the hybrids only at saddles with a narrow gap. \"HSE06, relaxed\" is no single point, but has each structure converged again in HSE06. At each charge DFT relaxed starting structures about the site, and for a full shell that stayed there a learned potential proposed more. The lowest form at the site was taken, which needn't be the lowest in the cell. Where hops were searched, it then settled, step by step, into any lower minimum that it reaches with its electrons kept, either over less than 0.2 eV or, if that minimum is no hop away, by a way no higher than its lowest hop. Values are for the settled form unless they say otherwise. A vacancy lies at that O site of the perfect film which is left over when all O are matched to those by the least movement, so it can move while trapped electrons stay on some of the same metals. An ionised one often settles at another site, and its main level then includes that move. Annealing, which wasn't done, would let an ionised one find lower sites and the glass close up further about it, and so raise its levels. A hop moves an O or H by over 1.5 Å to another site, or changes what an H is bonded to. It keeps any trapped electrons at every minimum and saddle on its way, and in r²SCAN has a barrier back of at least 0.15 eV. Its barrier is r²SCAN's highest saddle over the start, with no zero-point energy or correction for images. Where it has several, those within 0.1 eV of that one were tested too, and some lower ones, as where its prefactor is large. Its rate adds the waiting time over any of them that lengthens the wait by a quarter or more in some method. An untested one may still be the slowest. A rate is along that one way, and counts no time in any minimum but the start. A hop's end may fall further. A single hop may be undone, so these aren't the activation energies of diffusion. Climbing-image nudged elastic bands (NEBs) ran towards the likeliest neighbouring minima. A saddle was sought at each hump, and any that converged was relaxed down both sides, until saddles, or NEBs with no hump, joined the two ends, or a few rounds had run. The lowest hops found are given, with each sort of end in turn. Rates are from harmonic transition-state theory with quantum modes and no thermal expansion, times Skodje and Truhlar's tunnelling factor for a parabolic barrier. A prefactor is one saddle's rate divided by exp(−barrier/kT), so it includes the zero-point energy, which the barrier leaves out. Every method's rate has r²SCAN's prefactor, in which any other mode within 15 cm⁻¹ of zero counts as 15. The modes are the whole cell's, at the lower cutoff. Structures and charges are r²SCAN's. In, Ga and Zn count as bonded to O within 2.65, 2.35 and 2.5 Å, and to H within 2.45, 2.2 and 2.25. A bond to O is broken or made if it passes that by 0.15 Å on both sides. Coordinates are in Å from the O, the vacant site, the H or the middle of two H.", "film's_making": "The film is modelled by 7 cubic, periodic and stoichiometric cells of 174 atoms, with no surface and no hydrogen of their own. A learned potential cooled each from a melt, at 10 K/ps from 1,900 to 700 K, at no pressure. 1 more of this film's cells was dropped for beginning to crystallise. r²SCAN relaxed the cells to zero pressure, though a cube keeps a shear stress of about 1 GPa, and aged them: it put a vacancy (neutral, and +2) or a proton at each O, or a hydride beside each metal atom, relaxed, undid that and relaxed again, and kept any form that was over 0.04 eV lower with no O–O or metal–metal bond. A wider search can still find lower ones. A sputtered or ALD film isn't made so, and its structure may differ.", "known_errors": "At 34 sites r²SCAN's search was repeated with twice the effort and another seed. Of their 50 lowest barriers, 37 stayed within 0.05 eV. The rest moved by a median of 24%, and three several-fold, mostly as the defect began in another form. At the full cutoff and with opposite finite differences, 12 hops' r²SCAN prefactors moved by 0.08 of a decade (root mean square; 20%), but the harmonic approximation itself wasn't tested. Converged again in cells eight times as large, in r²SCAN at the lower cutoff, 61 barriers moved by 0.10 eV (root mean square; 12% of their mean), and most where the defect rearranges the film widely. Nine more had saddles whose filled level lay over r²SCAN's conduction edge or within 0.3 eV of it, and at least four of those ionised. Even with their electrons kept at the defect, the nine fell by 25% on average (17% in HSE06 at those structures), and two by over 75%. At the same structures, 31 r²SCAN barriers differed in VASP by 0.05 eV (root mean square; 6%). Against the RPA at the same structures, 36 barriers of defects with H were on average 12% lower in r²SCAN, and 7 to 8% in HSE06 and DD-PBE0, while HISS's scattered by 12%. For 24 of bare vacancies, the root mean square difference was 5% in HSE06 and DD-PBE0, 10% in r²SCAN and 14% in HISS. ", "lab_check": "We found no measured barrier or rate that is known to be this defect's, so these values are unchecked. Models of films' anneals and transistors' drift that were built on like calculations have missed their tests against measurements.", "cell": {"atoms": "In48 Ga12 Zn12 O102", "side_Å": 13.24, "film's_density_g/cm³": 6.37}, "site": "cell 7, site 106 (In3), an O that was chosen at random, apart from its cell's others", "charges": [{"charge": "+2", "start": {"vacant_O_site_in_the_perfect_film": {"its_metals_(and_how_many_O_each_has)": "In at 2.08 Å (5 O), In at 2.12 Å (6 O), In at 2.13 Å (6 O)", "Bader_charge_e": -1.28, "electron's_potential_energy_over_the_mean_at_O_eV": 0.57}}, "search": "12 relaxations at neighbouring places, 39 NEBs and 41 saddles", "hops": [{"hop": "the vacancy moves", "saddles_on_the_way": 2, "film's_change": {"furthest_move": "O by 3.06 Å", "move_over_0.5_Å": "10 O, 2 In and 2 Zn", "bonds_broken": "7 In–O, 1 Ga–O and 1 Zn–O", "bonds_made": "8 In–O and 1 Zn–O"}, "saddle": {"its_unstable_mode_moves_most": "O", "moving_O's_metals": "In at 2.03 Å (5 O), In at 2.09 Å (5 O)", "atoms_within_3.5_Å_of_the_moving_O_xyz": "O 0.00 0.00 0.00; In 1.03 1.75 -0.05; In -1.89 0.88 0.04; In -0.62 -2.00 1.72; O -2.33 -1.05 0.97; O -0.96 2.75 0.52; O 2.96 0.81 0.24; O 0.56 -3.11 0.39; O 1.44 2.48 1.87; O -3.07 0.11 -1.53; In -0.22 -1.52 -3.10", "imaginary_wavenumber_cm⁻¹": 88}, "end": {"metals_about_the_emptied_site": "In3"}, "end_over_the_start_eV": {"r²SCAN": 0.11, "HSE06": -0.04, "DD-PBE0": -0.05, "HISS": -0.23, "HSE06, relaxed": -0.07}, "barrier_eV": {"r²SCAN": 0.83, "HSE06": 0.78, "DD-PBE0": 0.77, "HISS": 0.74, "HSE06, relaxed": 0.75}, "barrier's_range_across_methods": {"eV": 0.09, "percent_of_their_mean": 11}, "repeats": [{"method": "Exact exchange with RPA correlation in our DFT code, on r²SCAN's orbitals, with a screening cutoff of 200 eV and at the same k-point and structures. The program warns of so coarse a mesh, but in one InGaZnO₄ cell a 2×2×2 one moved a level and two barriers by under 0.01 eV (about 1% of a barrier).", "barrier_eV": 0.8}], "zero-point_change_eV": 0.01, "other_saddles_that_slow_it": [{"over_r²SCAN's_highest_eV": {"r²SCAN": -0.07, "HSE06": -0.05, "DD-PBE0": -0.05, "HISS": -0.08}, "imaginary_wavenumber_cm⁻¹": 74, "zero-point_change_eV": 0.01, "prefactor_THz": {"100 °C": 11.0, "250 °C": 13.0, "400 °C": 13.0}}], "rates": {"100 °C": {"prefactor_THz": 6.9, "log10_of_the_rate_per_second": {"r²SCAN": 1.6, "HSE06": 2.3, "DD-PBE0": 2.3, "HISS": 2.8, "HSE06, relaxed": 2.6}, "range_in_decades": 1.2}, "250 °C": {"prefactor_THz": 8.1, "log10_of_the_rate_per_second": {"r²SCAN": 4.9, "HSE06": 5.4, "DD-PBE0": 5.4, "HISS": 5.7, "HSE06, relaxed": 5.6}, "range_in_decades": 0.8}, "400 °C": {"prefactor_THz": 8.6, "log10_of_the_rate_per_second": {"r²SCAN": 6.7, "HSE06": 7.0, "DD-PBE0": 7.0, "HISS": 7.3, "HSE06, relaxed": 7.2}, "range_in_decades": 0.7}}, "notes": ["Its rates count the other saddle given too, while the barrier and the prefactor beside them are those of r²SCAN's highest alone. A height over it is from single points at both saddles, as the search left them, with spin tested only at a narrow gap. Relaxed HSE06 takes HSE06's."]}, {"hop": "the vacancy moves", "saddles_on_the_way": 3, "at_the_highest": "a rearrangement on the way", "film's_change": {"furthest_move": "O by 2.97 Å", "move_over_0.5_Å": "10 O, 3 In, 1 Zn and 1 Ga", "bonds_broken": "8 In–O, 1 Ga–O and 1 Zn–O", "bonds_made": "8 In–O and 1 Zn–O"}, "saddle": {"its_unstable_mode_moves_most": "O", "moving_O's_metals": "In at 2.05 Å (5 O), In at 2.16 Å (6 O), In at 2.20 Å (6 O)", "atoms_within_3.5_Å_of_the_moving_O_xyz": "O 0.00 0.00 0.00; In 0.28 1.16 1.67; In -0.55 -1.82 1.02; In -1.24 -0.27 -1.80; O 0.82 -0.46 -2.59; O 0.31 -0.77 2.65; O -1.89 -1.98 -0.66; In 2.19 -1.50 -1.32; O -0.64 2.87 0.62; O 0.95 -2.86 -0.17; O -0.98 1.75 -2.51; O -3.19 0.55 -0.46; In -2.78 0.99 1.56", "imaginary_wavenumber_cm⁻¹": 49}, "end": {"metals_about_the_emptied_site": "In4"}, "end_over_the_start_eV": {"r²SCAN": 0.22, "HSE06": 0.11, "DD-PBE0": 0.1, "HISS": -0.01, "HSE06, relaxed": 0.09}, "barrier_eV": {"r²SCAN": 0.93, "HSE06": 0.91, "DD-PBE0": 0.91, "HISS": 0.9, "HSE06, relaxed": 0.88}, "barrier's_range_across_methods": {"eV": 0.05, "percent_of_their_mean": 5}, "zero-point_change_eV": 0.02, "other_saddles_that_slow_it": [{"over_r²SCAN's_highest_eV": {"r²SCAN": 0.0, "HSE06": -0.04, "DD-PBE0": -0.03, "HISS": -0.06}, "imaginary_wavenumber_cm⁻¹": 101, "zero-point_change_eV": 0.01, "prefactor_THz": {"100 °C": 9.8, "250 °C": 11.0, "400 °C": 12.0}}], "rates": {"100 °C": {"prefactor_THz": 4.0, "log10_of_the_rate_per_second": {"r²SCAN": -0.1, "HSE06": 0.2, "DD-PBE0": 0.2, "HISS": 0.4, "HSE06, relaxed": 0.6}, "range_in_decades": 0.7}, "250 °C": {"prefactor_THz": 4.7, "log10_of_the_rate_per_second": {"r²SCAN": 3.5, "HSE06": 3.8, "DD-PBE0": 3.8, "HISS": 4.0, "HSE06, relaxed": 4.1}, "range_in_decades": 0.5}, "400 °C": {"prefactor_THz": 5.0, "log10_of_the_rate_per_second": {"r²SCAN": 5.6, "HSE06": 5.8, "DD-PBE0": 5.8, "HISS": 5.9, "HSE06, relaxed": 6.0}, "range_in_decades": 0.4}}, "notes": ["Its rates count the other saddle given too, while the barrier and the prefactor beside them are those of r²SCAN's highest alone. A height over it is from single points at both saddles, as the search left them, with spin tested only at a narrow gap. Relaxed HSE06 takes HSE06's."]}, {"hop": "the vacancy moves", "saddles_on_the_way": 2, "at_the_highest": "a rearrangement on the way", "film's_change": {"furthest_move": "O by 2.65 Å", "move_over_0.5_Å": "7 O, 1 In and 1 Zn", "bonds_broken": "3 In–O, 1 Ga–O and 1 Zn–O", "bonds_made": "5 In–O and 1 Zn–O"}, "saddle": {"its_unstable_mode_moves_most": "In", "moving_O's_metals": "In at 2.06 Å (5 O), In at 2.30 Å (6 O), In at 2.57 Å (6 O)", "atoms_within_3.5_Å_of_the_moving_O_xyz": "O 0.00 0.00 0.00; In -1.20 -1.66 -0.26; In 1.23 0.41 -1.90; In 0.10 1.07 2.33; O 0.39 2.78 1.29; O 3.05 -0.07 -0.84; O -2.78 -0.72 -1.45; O 0.28 -3.28 0.12; O -0.20 1.61 -2.95; O -1.99 2.74 -0.69; In -2.27 1.21 -2.36", "imaginary_wavenumber_cm⁻¹": 100}, "end": {"metals_about_the_emptied_site": "In3"}, "end_over_the_start_eV": {"r²SCAN": -0.01, "HSE06": 0.03, "DD-PBE0": 0.03, "HISS": 0.04, "HSE06, relaxed": 0.0}, "barrier_eV": {"r²SCAN": 1.0, "HSE06": 1.16, "DD-PBE0": 1.18, "HISS": 1.37, "HSE06, relaxed": 1.18}, "barrier's_range_across_methods": {"eV": 0.37, "percent_of_their_mean": 32}, "zero-point_change_eV": -0.07, "other_saddles_that_slow_it": [{"over_r²SCAN's_highest_eV": {"r²SCAN": -0.12, "HSE06": -0.22, "DD-PBE0": -0.22, "HISS": -0.3}, "imaginary_wavenumber_cm⁻¹": 54, "zero-point_change_eV": -0.04, "prefactor_THz": {"100 °C": 98.0, "250 °C": 92.0, "400 °C": 90.0}}], "rates": {"100 °C": {"prefactor_THz": 380.0, "log10_of_the_rate_per_second": {"r²SCAN": 1.1, "HSE06": -1.2, "DD-PBE0": -1.4, "HISS": -3.9, "HSE06, relaxed": -1.4}, "range_in_decades": 5.0}, "250 °C": {"prefactor_THz": 320.0, "log10_of_the_rate_per_second": {"r²SCAN": 4.8, "HSE06": 3.3, "DD-PBE0": 3.1, "HISS": 1.3, "HSE06, relaxed": 3.1}, "range_in_decades": 3.5}, "400 °C": {"prefactor_THz": 300.0, "log10_of_the_rate_per_second": {"r²SCAN": 6.9, "HSE06": 5.7, "DD-PBE0": 5.6, "HISS": 4.2, "HSE06, relaxed": 5.6}, "range_in_decades": 2.6}}, "notes": ["Its rates count the other saddle given too, while the barrier and the prefactor beside them are those of r²SCAN's highest alone. A height over it is from single points at both saddles, as the search left them, with spin tested only at a narrow gap. Relaxed HSE06 takes HSE06's."]}]}, {"charge": "0", "start": {"vacant_O_site_in_the_perfect_film": {"its_metals_(and_how_many_O_each_has)": "In at 2.08 Å (5 O), In at 2.12 Å (6 O), In at 2.13 Å (6 O)", "Bader_charge_e": -1.28, "electron's_potential_energy_over_the_mean_at_O_eV": 0.57}, "trapped_electrons": {"of_the_highest_filled_level": "In with 3 O has 15% (and gains 0.79 e), In with 4 O has 9% (and gains 0.46 e)", "closest_of_those_metals": "In–In at 2.66 Å, against 3.01 in the perfect film"}}, "search": "13 relaxations at neighbouring places, 17 NEBs and 17 saddles", "ionising": "It can give electrons to the conduction band. In r²SCAN the lowest such way found has its top 0.29 eV over the start. That is only an upper bound, and has no rate, since the band lies well over its true edge at this k-point. That way is lower than any hop that was found at this charge, so in r²SCAN it would probably ionise first.", "hops": [{"hop": "the vacancy moves", "saddles_on_the_way": 2, "film's_change": {"furthest_move": "O by 4.17 Å", "move_over_0.5_Å": "5 O, 1 Ga and 4 In", "bonds_broken": "6 In–O and 2 Ga–O", "bonds_made": "7 In–O, 2 Ga–O and 1 Zn–O"}, "saddle": {"its_unstable_mode_moves_most": "O", "moving_O's_metals": "In at 2.10 Å (5 O), Ga at 2.14 Å (5 O), In at 2.39 Å (4 O), In at 2.58 Å (6 O)", "atoms_within_3.5_Å_of_the_moving_O_xyz": "O 0.00 0.00 0.00; In -1.05 -0.94 1.56; Ga 1.03 1.79 -0.55; In -1.81 1.12 -1.09; In 1.85 -0.32 1.77; O 2.45 0.93 0.27; O -0.02 0.69 2.55; O 0.06 1.61 -2.16; Ga -1.06 2.07 1.78; O -2.40 -1.86 0.22; O 0.28 3.01 0.73; O -0.58 -2.38 -2.29; O -2.40 -0.33 -2.46"}, "end": {"trapped_electrons": {"of_the_highest_filled_level": "In with 3 O has 22% (and gains 0.71 e), Ga with 4 O has 15% (and gains 0.46 e)", "closest_of_those_metals": "In–Ga at 2.73 Å, against 3.43 in the perfect film"}, "metals_about_the_emptied_site": "In2Ga"}, "end_over_the_start_eV": {"r²SCAN": 0.2, "HSE06": 0.12, "DD-PBE0": 0.12, "HISS": 0.15, "HSE06, relaxed": 0.02}, "barrier_eV": {"r²SCAN": 2.59, "HSE06": 2.73, "DD-PBE0": 2.81, "HISS": 3.27, "HSE06, relaxed": 2.74}, "barrier's_range_across_methods": {"eV": 0.68, "percent_of_their_mean": 24}, "notes": ["At the saddle, in r²SCAN, HSE06 and relaxed HSE06, the highest filled level lies over the conduction edge or within 0.3 eV of it, so in a larger cell the band may take its electrons.", "It has no rates, as the start or the saddle has another imaginary mode, or the saddle none."]}]}], "note_on_the_runs": "A run of rough relaxations has up to four, with the time of all and the steps of the longest.", "run_times": ["rough r²SCAN relaxations of a search, in our DFT code, 7 runs (173 atoms): 73 to 413 s each on 8 vCPUs (AMD EPYC).", "rough r²SCAN bands, with their saddles and descents, in our DFT code, 56 runs (173 atoms): 122 to 1,466 s each on 8 vCPUs (AMD EPYC).", "r²SCAN saddle search and single point, in our DFT code, 5 runs (173 atoms): 288 to 516 s each on 8 vCPUs (AMD EPYC).", "single points in HSE06, DD-PBE0, HISS, with the search for lower states, in our DFT code, 8 runs (173 atoms): 39 to 108 s each on one H200.", "HSE06 saddle search and single point, in our DFT code, 4 runs (173 atoms): 33 to 38 s each on one H200.", "r²SCAN relaxation and single point, in our DFT code, 4 runs (173 atoms): 252 to 276 s each on 8 vCPUs (AMD EPYC).", "HSE06 relaxation and single point, in our DFT code, 4 runs (173 atoms): 22 to 27 s each on one H200.", "the whole cell's rough r²SCAN force constants, by finite differences, in our DFT code, 6 runs (173 atoms): 184 to 283 s each on one H200.", "single point with r²SCAN, then the RPA, in our DFT code, 3 runs (173 atoms): 103 to 108 s each on one H200.", "the whole cell's rough r²SCAN force constants, by finite differences, in our DFT code, 3 runs (173 atoms): 200 to 226 s each on one H100.", "single points in r²SCAN, HSE06, DD-PBE0, HISS, with the search for lower states, in our DFT code, 6 runs (173 atoms): 46 to 54 s each on one H100."]}